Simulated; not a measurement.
{"film": "amorphous In–Ti oxide (In:Ti = 5:1)", "defect": "an oxygen vacancy", "series": "Oxygen vacancies in amorphous In–Ti oxide (In:Ti = 5:1), from site to site", "method": "Plane-wave PAW DFT in our DFT code, at the one k-point (¼, ¼, ¼) and at the film's own fixed lattice. r²SCAN found the structures, with the middle of a smooth cutoff at 330 eV in the searches and then at 540 eV. HSE06, DD-PBE0 and HISS are single points at those structures, at 510 eV. DD-PBE0 has 1/ε∞ = 0.24 of exact exchange, by the film's calculated ε∞, and HISS is a double range-separated hybrid. An even number of electrons was relaxed without spin, and then tested for a lower magnetic state in r²SCAN, but in the hybrids' single points only at saddles with a narrow gap, and where Ti has about a fifth or more of r²SCAN's highest filled level. \"HSE06, relaxed\" is no single point, but has each structure converged again in HSE06. At each charge DFT relaxed starting structures about the site, and for a full shell that stayed there a learned potential proposed more. The lowest form at the site was taken, which needn't be the lowest in the cell. Where hops were searched, it then settled, step by step, into any lower minimum that it reaches with its electrons kept, either over less than 0.2 eV or, if that minimum is no hop away, by a way no higher than its lowest hop. Values are for the settled form unless they say otherwise. No search was made for single electrons on one or two Ti ions, which r²SCAN may not hold. A vacancy lies at that O site of the perfect film which is left over when all O are matched to those by the least movement, so it can move while trapped electrons stay on some of the same metals. An ionised one often settles at another site, and its main level then includes that move. Annealing, which wasn't done, would let an ionised one find lower sites and the glass close up further about it, and so raise its levels. Where no other start held two electrons, some moved metals or an O by 1 to 3 Å to make room for them, and how fast such a form arises is unknown. A hop moves an O or H by over 1.5 Å to another site, or changes what an H is bonded to. It keeps any trapped electrons at every minimum and saddle on its way, and in r²SCAN has a barrier back of at least 0.15 eV. Its barrier is r²SCAN's highest saddle over the start, with no zero-point energy or correction for images. Where it has several, those within 0.1 eV of that one were tested too, and some lower ones, as where its prefactor is large. Its rate adds the waiting time over any of them that lengthens the wait by a quarter or more in some method. An untested one may still be the slowest. A rate is along that one way, and counts no time in any minimum but the start. A hop's end may fall further. A single hop may be undone, so these aren't the activation energies of diffusion. Climbing-image nudged elastic bands (NEBs) ran towards the likeliest neighbouring minima. A saddle was sought at each hump, and any that converged was relaxed down both sides, until saddles, or NEBs with no hump, joined the two ends, or a few rounds had run. The lowest hops found are given, with each sort of end in turn. Rates are from harmonic transition-state theory with quantum modes and no thermal expansion, times Skodje and Truhlar's tunnelling factor for a parabolic barrier. A prefactor is one saddle's rate divided by exp(−barrier/kT), so it includes the zero-point energy, which the barrier leaves out. Every method's rate has r²SCAN's prefactor, in which any other mode within 15 cm⁻¹ of zero counts as 15. The modes are the whole cell's, at the lower cutoff. Structures and charges are r²SCAN's. A metal counts as bonded to O and to H within 2.65 and 2.45 Å for In and 2.55 and 2.3 Å for Ti. A bond to O is broken or made if it passes that by 0.15 Å on both sides. Coordinates are in Å from the O, the vacant site, the H or the middle of two H.", "film's_making": "The film is modelled by 6 cubic and periodic cells of 155 atoms, with no surface and no hydrogen of their own. They're fully oxidised (In at +3, Ti at +4), so no cation dopes them, and they have no carriers. A learned potential cooled each from a melt, at 30 K/ps from 1,900 to 700 K, at no pressure. Its cations began mixed at random, and cells so small can't show whether they would separate. 1 more of this film's cells was dropped for beginning to crystallise. r²SCAN relaxed the cells to zero pressure, though a cube keeps a shear stress, mostly of 1 to 2 GPa, and aged them: it put a vacancy (neutral, and +2) or a proton at each O, or a hydride beside each metal atom, relaxed, undid that and relaxed again, and kept forms that were over 0.04 eV lower with no O–O or metal–metal bond. A wider search can still find lower ones. A sputtered or ALD film isn't made so, and its structure may differ.", "known_errors": "A random sample of defects was repeated, across some tens of amorphous oxides of In or Sn with various other cations. At the same structures, 55 r²SCAN barriers differed in VASP by 0.04 eV (root mean square; 5% of their mean). Against the RPA at the same structures, 227 barriers differed by 14% of their mean in r²SCAN, 8% in HSE06, 7% in DD-PBE0 and 18% in HISS (root mean squares). On average r²SCAN's were 7% lower, and HISS's 7% higher. The following tests are of the same methods in amorphous In–Ga–Zn oxides, and not in this film. At 34 sites r²SCAN's search was repeated with twice the effort and another seed. Of their 50 lowest barriers, 37 stayed within 0.05 eV. The rest moved by a median of 24%, and three several-fold, mostly as the defect began in another form. At the full cutoff and with opposite finite differences, 12 hops' r²SCAN prefactors moved by 0.08 of a decade (root mean square; 20%), but the harmonic approximation itself wasn't tested. Converged again in cells eight times as large, in r²SCAN at the lower cutoff, 61 barriers moved by 0.10 eV (root mean square; 12% of their mean), and most where the defect rearranges the film widely. Nine more had saddles whose filled level lay over r²SCAN's conduction edge or within 0.3 eV of it, and at least four of those ionised. Even with their electrons kept at the defect, the nine fell by 25% on average (17% in HSE06 at those structures), and two by over 75%. ", "lab_check": "Nothing that this method gives for defects in this film has been checked against measurements. Against six measured amorphous oxides with Sn or Mg, HSE06's gaps were on average 31% too narrow, and HISS's and DD-PBE0's 12 and 15% off (root mean squares). What follows is of the same method in oxides of In, Ga and Zn alone. We found no measured barrier or rate that is known to be this defect's, so these values are unchecked. Models of films' anneals and transistors' drift that were built on like calculations have missed their tests against measurements.", "cell": {"atoms": "In50 Ti10 O95", "side_Å": 12.68, "film's_density_g/cm³": 6.37}, "site": "cell 6, site 150 (In3Ti), an O that was chosen at random, apart from its cell's others", "charges": [{"charge": "+2", "start": {"vacant_O_site_in_the_perfect_film,_which_isn't_the_chosen_one": {"its_metals_(and_how_many_O_each_has)": "Ti at 2.04 Å (6 O), In at 2.17 Å (6 O), In at 2.25 Å (5 O), In at 2.30 Å (7 O)", "Bader_charge_e": -1.28, "electron's_potential_energy_over_the_mean_at_O_eV": -0.04}}, "search": "28 relaxations at neighbouring places, 59 NEBs and 68 saddles", "hops": [{"hop": "the vacancy moves", "saddles_on_the_way": 2, "film's_change": {"furthest_move": "O by 2.12 Å", "move_over_0.5_Å": "4 O", "bonds_broken": "5 In–O and 2 Ti–O", "bonds_made": "3 In–O and 1 Ti–O"}, "saddle": {"its_unstable_mode_moves_most": "O", "moving_O's_metals": "In at 2.03 Å (6 O), Ti at 2.11 Å (6 O), In at 2.16 Å (6 O), In at 2.64 Å (5 O)", "atoms_within_3.5_Å_of_the_moving_O_xyz": "O 0.00 0.00 0.00; In -1.70 -0.84 0.74; Ti -0.31 1.91 0.83; In 1.77 -0.98 -0.76; O 1.52 1.92 0.79; O -0.86 2.26 -0.94; In -0.34 1.00 -2.42; O 1.72 0.90 -2.05; O -1.87 1.24 1.73; O -2.11 -1.45 -1.30; O 0.45 -2.76 -0.94; O 2.40 -1.27 1.34; O -1.16 -2.96 1.34; In 2.50 0.77 2.30", "imaginary_wavenumber_cm⁻¹": 72}, "end": {"metals_about_the_emptied_site": "In2Ti2"}, "end_over_the_start_eV": {"r²SCAN": -0.07, "HSE06": -0.08, "DD-PBE0": -0.09, "HISS": -0.09, "HSE06, relaxed": -0.22}, "barrier_eV": {"r²SCAN": 0.22, "HSE06": 0.16, "DD-PBE0": 0.17, "HISS": 0.11, "HSE06, relaxed": 0.16}, "barrier's_range_across_methods": {"eV": 0.11, "percent_of_their_mean": 65}, "zero-point_change_eV": -0.02, "other_saddles_that_slow_it": [{"over_r²SCAN's_highest_eV": {"r²SCAN": -0.09, "HSE06": -0.09, "DD-PBE0": -0.1, "HISS": -0.06}, "imaginary_wavenumber_cm⁻¹": 62, "zero-point_change_eV": 0.0, "prefactor_THz": {"100 °C": 5.4, "250 °C": 5.8, "400 °C": 6.0}}], "rates": {"100 °C": {"prefactor_THz": 27.0, "log10_of_the_rate_per_second": {"r²SCAN": 10.4, "HSE06": 11.1, "DD-PBE0": 11.1, "HISS": 11.6, "HSE06, relaxed": 11.1}, "range_in_decades": 1.3}, "250 °C": {"prefactor_THz": 27.0, "log10_of_the_rate_per_second": {"r²SCAN": 11.1, "HSE06": 11.7, "DD-PBE0": 11.6, "HISS": 12.0, "HSE06, relaxed": 11.7}, "range_in_decades": 0.9}, "400 °C": {"prefactor_THz": 26.0, "log10_of_the_rate_per_second": {"r²SCAN": 11.5, "HSE06": 11.9, "DD-PBE0": 11.9, "HSE06, relaxed": 11.9}, "range_in_decades": 0.4}}, "notes": ["No rate is given where the highest saddle counted, with its zero-point energy, is under 2kT, or where it would pass kT/h, as the theory then fails.", "Its rates count the other saddle given too, while the barrier and the prefactor beside them are those of r²SCAN's highest alone. A height over it is from single points at both saddles, as the search left them, with spin tested only at a narrow gap. Relaxed HSE06 takes HSE06's."]}, {"hop": "the vacancy moves", "saddles_on_the_way": 2, "film's_change": {"furthest_move": "O by 1.89 Å", "move_over_0.5_Å": "5 O and 2 In", "bonds_broken": "5 In–O", "bonds_made": "4 In–O and 1 Ti–O"}, "saddle": {"its_unstable_mode_moves_most": "O", "moving_O's_metals": "In at 2.05 Å (6 O), In at 2.09 Å (5 O)", "atoms_within_3.5_Å_of_the_moving_O_xyz": "O 0.00 0.00 0.00; In -0.72 -1.75 0.78; In 0.17 -0.11 -2.08; O 0.82 -2.14 -1.88; In 0.74 2.40 1.59; In 2.76 -0.77 1.06; O -1.32 2.57 1.08; O -2.56 -0.56 1.66; O 1.04 2.95 -0.48; O 1.62 -2.45 1.21; O 2.28 1.00 2.03; O -2.48 -1.99 -0.58; O -0.61 1.87 -2.57; Ti -3.42 -0.32 -0.28; In 2.68 1.96 -1.09", "imaginary_wavenumber_cm⁻¹": 61}, "end": {"metals_about_the_emptied_site": "In4"}, "end_over_the_start_eV": {"r²SCAN": -0.16, "HSE06": -0.22, "DD-PBE0": -0.22, "HISS": -0.38, "HSE06, relaxed": -0.22}, "barrier_eV": {"r²SCAN": 0.41, "HSE06": 0.35, "DD-PBE0": 0.35, "HISS": 0.27, "HSE06, relaxed": 0.33}, "barrier's_range_across_methods": {"eV": 0.15, "percent_of_their_mean": 43}, "zero-point_change_eV": 0.01, "other_saddles_that_slow_it": [{"over_r²SCAN's_highest_eV": {"r²SCAN": -0.07, "HSE06": -0.01, "DD-PBE0": -0.01, "HISS": 0.1}, "imaginary_wavenumber_cm⁻¹": 59, "zero-point_change_eV": -0.01, "prefactor_THz": {"100 °C": 11.0, "250 °C": 11.0, "400 °C": 11.0}}], "rates": {"100 °C": {"prefactor_THz": 11.0, "log10_of_the_rate_per_second": {"r²SCAN": 7.4, "HSE06": 8.0, "DD-PBE0": 8.0, "HISS": 8.1, "HSE06, relaxed": 8.3}, "range_in_decades": 0.9}, "250 °C": {"prefactor_THz": 12.0, "log10_of_the_rate_per_second": {"r²SCAN": 9.0, "HSE06": 9.4, "DD-PBE0": 9.4, "HISS": 9.5, "HSE06, relaxed": 9.6}, "range_in_decades": 0.6}, "400 °C": {"prefactor_THz": 12.0, "log10_of_the_rate_per_second": {"r²SCAN": 9.9, "HSE06": 10.2, "DD-PBE0": 10.2, "HISS": 10.3, "HSE06, relaxed": 10.3}, "range_in_decades": 0.4}}, "notes": ["Its rates count the other saddle given too, while the barrier and the prefactor beside them are those of r²SCAN's highest alone. A height over it is from single points at both saddles, as the search left them, with spin tested only at a narrow gap. Relaxed HSE06 takes HSE06's."]}, {"hop": "the vacancy moves", "saddles_on_the_way": 2, "film's_change": {"furthest_move": "O by 1.82 Å", "move_over_0.5_Å": "4 O and 1 In", "bonds_broken": "2 In–O and 2 Ti–O", "bonds_made": "2 In–O and 2 Ti–O"}, "saddle": {"its_unstable_mode_moves_most": "O", "moving_O's_metals": "In at 2.00 Å (5 O), In at 2.08 Å (6 O)", "atoms_within_3.5_Å_of_the_moving_O_xyz": "O 0.00 0.00 0.00; In 1.23 1.30 0.88; In 0.61 -0.74 -1.84; Ti -2.18 0.83 -1.11; O -1.53 -0.46 -2.15; O 1.40 -2.29 -0.31; O -2.57 0.59 0.67; Ti 0.33 -2.38 1.29; O -0.96 -1.60 2.43; O -1.31 2.44 -1.42; O 2.79 -0.21 -1.53; O -0.94 -3.10 -0.04; O 1.68 2.68 -0.77; O 1.42 0.31 3.06", "imaginary_wavenumber_cm⁻¹": 152}, "end": {"metals_about_the_emptied_site": "In3Ti"}, "end_over_the_start_eV": {"r²SCAN": 0.27, "HSE06": 0.31, "DD-PBE0": 0.31, "HISS": 0.32, "HSE06, relaxed": 0.32}, "barrier_eV": {"r²SCAN": 0.78, "HSE06": 0.81, "DD-PBE0": 0.81, "HISS": 0.81, "HSE06, relaxed": 0.79}, "barrier's_range_across_methods": {"eV": 0.03, "percent_of_their_mean": 3}, "zero-point_change_eV": -0.03, "rates": {"100 °C": {"prefactor_THz": 15.0, "log10_of_the_rate_per_second": {"r²SCAN": 2.6, "HSE06": 2.2, "DD-PBE0": 2.3, "HISS": 2.2, "HSE06, relaxed": 2.5}, "range_in_decades": 0.3}, "250 °C": {"prefactor_THz": 14.0, "log10_of_the_rate_per_second": {"r²SCAN": 5.6, "HSE06": 5.3, "DD-PBE0": 5.3, "HISS": 5.3, "HSE06, relaxed": 5.5}, "range_in_decades": 0.2}, "400 °C": {"prefactor_THz": 13.0, "log10_of_the_rate_per_second": {"r²SCAN": 7.2, "HSE06": 7.1, "DD-PBE0": 7.1, "HISS": 7.1, "HSE06, relaxed": 7.2}, "range_in_decades": 0.2}}}]}], "note_on_the_runs": "A run of rough relaxations has up to four, with the time of all and the steps of the longest.", "run_times": ["rough r²SCAN relaxations of a search, in our DFT code, 13 runs (154 atoms): 302 to 1,031 s each on 4 vCPUs (AMD EPYC, Intel Xeon).", "rough r²SCAN bands, with their saddles and descents, in our DFT code, 59 runs (154 atoms): 158 to 5,833 s each on 4 vCPUs (AMD EPYC, Intel Xeon).", "r²SCAN saddle search and single point, in our DFT code, 3 runs (154 atoms): 575 to 875 s each on 8 vCPUs (Intel Xeon).", "single points in HSE06, DD-PBE0, HISS, with the search for lower states, in our DFT code, 6 runs (154 atoms): 39 to 48 s each on one H100.", "HSE06 saddle search and single point, in our DFT code, 3 runs (154 atoms): 29 to 43 s each on one H100.", "r²SCAN relaxation and single point, in our DFT code, 3 runs (154 atoms): 773 to 886 s each on 8 vCPUs (Intel Xeon).", "HSE06 relaxation and single point, in our DFT code, 3 runs (154 atoms): 22 to 27 s each on one H100.", "the whole cell's rough r²SCAN force constants, by finite differences, in our DFT code, 6 runs (154 atoms): 150 to 170 s each on one H100.", "single points in r²SCAN, HSE06, DD-PBE0, HISS, with the search for lower states, in our DFT code, 4 runs (154 atoms): 43 to 53 s each on one H100."]}